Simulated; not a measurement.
{"formula": "Co5PtS8", "space_group": "F-43m", "property": "phonon spectrum", "method": {"name": "harmonic phonons by finite displacements in r²SCAN", "program": "The DFT code for the forces and phonopy 4.13 for the interpolation, with our own scripts for the force constants and sums", "known_error": "In our tests on crystals that r²SCAN makes magnetic metals, the highest optical frequency at Γ, without any longitudinal shift, was typically 4% from the measured one and at worst 19% (12 crystals), but it gave a stable ferromagnet (hcp Co) a large imaginary mode in two programs."}, "notes": ["The force constants are from frozen waves at 3 distinct wavevectors, on a superlattice that is at least 13 Å across.", "The electrons are smeared by 0.15 eV, which weakens any anomaly that comes from the Fermi surface.", "The sums over the modes are given whether or not the crystal survives to each temperature, and leave out anharmonicity, thermal expansion, the electrons' part and the spins' part.", "The k-points can move a metal's low modes far: in our tests a denser mesh raised one by half in one metal, and made a large imaginary one real in another.", "An instability that the Fermi surface causes between the calculated wavevectors could be missed, as could a weak one to a uniform strain.", "The Debye temperature is that of a Debye spectrum with the same mean frequency, and can lie far from the usual one, which rests on the sound waves.", "The dispersion's lines are in the reciprocal axes of the conventional cell, and run from Γ up to the wave that doubles the primitive cell. A point with * is interpolated, which is least sure for the lowest branches, and can make a real mode imaginary.", "The values leave out spin–orbit coupling.", "The remaining notes are on the crystal's structure and ground state.", "Without a U, r²SCAN can turn an insulating sulfide or selenide with moments into a metal, as r²SCAN did GaV₄S₈ in our tests, though most such metals had no gap in HSE06 either.", "r²SCAN can give a metal moments that are too large, or that the real one lacks, and can choose the wrong order."], "structure": {"cell": {"a": 9.466}, "sites": [["Co", "4a", 0, 0, 0], ["Co", "16e", 0.625, 0.625, 0.625], ["Pt", "4c", 0.25, 0.25, 0.25], ["S", "16e", 0.3897, 0.3897, 0.3897], ["S", "16e", 0.8641, 0.8641, 0.8641]], "relaxed_in": "r²SCAN", "starting_structure": "a guess, made by putting other elements into another crystal's structure, and relaxing or resizing it with learned potentials"}, "values": {"has_imaginary_modes": false, "highest_frequency_cm-1": 442, "optical_frequencies_at_gamma_cm-1": [103, 103, 103, 156, 156, 156, 169, 169, 169, 225, 225, 245, 245, 245, 260, 260, 265, 265, 265, 290, 311, 311, 320, 320, 320, 325, 325, 325, 338, 338, 338, 360, 360, 360, 367, 381, 381, 381, 442], "frequencies_at_zone_boundary_cm-1": {"L": [61, 61, 93, 93, 100, 137, 137, 161, 166, 175, 195, 195, 196, 201, 201, 235, 235, 262, 262, 268, 278, 278, 281, 296, 296, 306, 316, 322, 322, 327, 327, 333, 342, 342, 354, 361, 361, 372, 372, 383, 390, 428], "X": [74, 74, 101, 118, 118, 134, 134, 155, 166, 176, 186, 186, 189, 205, 205, 205, 240, 247, 271, 281, 287, 287, 296, 297, 299, 299, 304, 317, 322, 327, 327, 332, 347, 353, 353, 359, 359, 365, 365, 387, 399, 407]}, "dispersion_cm-1": {"(ζ, 0, 0)": {"ζ = 0": [0, 0, 0, 103, 103, 103, 156, 156, 156, 169, 169, 169, 225, 225, 245, 245, 245, 260, 260, 265, 265, 265, 290, 311, 311, 320, 320, 320, 325, 325, 325, 338, 338, 338, 360, 360, 360, 367, 381, 381, 381, 442], "ζ = 1/2*": [48, 48, 83, 109, 109, 113, 150, 150, 161, 168, 172, 172, 213, 227, 229, 229, 237, 264, 266, 271, 271, 274, 276, 305, 308, 314, 314, 318, 323, 325, 325, 340, 342, 342, 348, 360, 360, 377, 377, 379, 384, 432], "ζ = 1": [74, 74, 101, 118, 118, 134, 134, 155, 166, 176, 186, 186, 189, 205, 205, 205, 240, 247, 271, 281, 287, 287, 296, 297, 299, 299, 304, 317, 322, 327, 327, 332, 347, 353, 353, 359, 359, 365, 365, 387, 399, 407]}, "(ζ, ζ, 0)": {"ζ = 0": [0, 0, 0, 103, 103, 103, 156, 156, 156, 169, 169, 169, 225, 225, 245, 245, 245, 260, 260, 265, 265, 265, 290, 311, 311, 320, 320, 320, 325, 325, 325, 338, 338, 338, 360, 360, 360, 367, 381, 381, 381, 442], "ζ = 1/2*": [61, 68, 96, 96, 112, 134, 140, 155, 157, 168, 172, 192, 205, 214, 221, 225, 233, 259, 269, 270, 271, 277, 284, 295, 307, 310, 315, 318, 321, 327, 328, 338, 342, 343, 350, 359, 361, 371, 374, 385, 389, 426], "ζ = 1": [74, 74, 101, 118, 118, 134, 134, 155, 166, 176, 186, 186, 189, 205, 205, 205, 240, 247, 271, 281, 287, 287, 296, 297, 299, 299, 304, 317, 322, 327, 327, 332, 347, 353, 353, 359, 359, 365, 365, 387, 399, 407]}, "(ζ, ζ, ζ)": {"ζ = 0": [0, 0, 0, 103, 103, 103, 156, 156, 156, 169, 169, 169, 225, 225, 245, 245, 245, 260, 260, 265, 265, 265, 290, 311, 311, 320, 320, 320, 325, 325, 325, 338, 338, 338, 360, 360, 360, 367, 381, 381, 381, 442], "ζ = 1/4*": [36, 36, 77, 102, 102, 118, 148, 148, 165, 167, 175, 175, 221, 221, 231, 236, 236, 261, 261, 272, 272, 272, 279, 305, 305, 317, 319, 321, 321, 325, 325, 337, 340, 340, 352, 360, 360, 377, 377, 379, 384, 436], "ζ = 1/2": [61, 61, 93, 93, 100, 137, 137, 161, 166, 175, 195, 195, 196, 201, 201, 235, 235, 262, 262, 268, 278, 278, 281, 296, 296, 306, 316, 322, 322, 327, 327, 333, 342, 342, 354, 361, 361, 372, 372, 383, 390, 428]}}, "density_of_states": {"bin_width_cm-1": 25, "percent_of_modes": [0, 1, 3, 4, 4, 5, 7, 5, 6, 5, 8, 9, 12, 12, 11, 6, 1, 1]}, "mean_frequency_cm-1": 258, "mean_frequency_by_element_cm-1": {"Co": 226, "Pt": 103, "S": 297}, "debye_temperature_of_the_mean_frequency_K": 495, "widest_gap_cm-1": 6, "branch_groups": [{"branches": 41, "range_cm-1": [0, 401], "kinetic_energy_percent": {"S": 56, "Co": 37}}, {"branches": 1, "range_cm-1": [407, 442], "kinetic_energy_percent": {"S": 98}}], "zero_point_energy_meV_per_atom": 48.0, "vibrational_free_energy_meV_per_atom": {"50 K": 48, "100 K": 46, "200 K": 35, "298 K": 15, "600 K": -87, "1000 K": -280}, "vibrational_entropy_J_per_K_mol_atoms": {"50 K": 1.4, "100 K": 5.6, "200 K": 15.6, "298 K": 23.7, "600 K": 39.9, "1000 K": 52.3}, "isochoric_heat_capacity_J_per_K_mol_atoms": {"50 K": 3.1, "100 K": 9.9, "200 K": 18.6, "298 K": 21.7, "600 K": 24.1, "1000 K": 24.6}, "isochoric_specific_heat_at_298_K_J_per_g_K": 0.407, "mean_on_site_force_constant_N_per_m": {"Co": 200, "Pt": 156, "S": 180}, "rms_displacement_along_one_axis_at_298_K_Å": {"Co": 0.073, "Pt": 0.077, "S": 0.076}, "rms_displacement_along_one_axis_at_0_K_Å": {"Co": 0.039, "Pt": 0.032, "S": 0.046}}, "ground_state": {"method": "r²SCAN", "program": "dft", "energy_above_hull_meV_per_atom": 51, "magnetic_order": "ferromagnetic"}, "notes_on_the_results": {"notes": ["The zone's boundary is listed only where a wave doubles the cell. The softest mode there has 34% of its kinetic energy on S, 34% on Pt and 32% on Co, and moves the atoms mostly across the wavevector. S moves furthest.", "The forces are those of its calculated ferromagnetic order at 0 K."]}, "run_times": {"this_property": ["r²SCAN single point (14 atoms, 6×6×6 k-mesh, spin-polarised): 30 s on 4 vCPUs (AMD EPYC).", "r²SCAN single point, 24 runs (spin-polarised): from 34 s (14 atoms, 6×6×6 k-mesh) to 2.0 min (28 atoms, 108 k-points) on 16 vCPUs (AMD EPYC), summing to 31 min.", "phonopy, phonon spectrum and thermal properties from given force constants (14 atoms): 2 s on 4 vCPUs (AMD EPYC).", "phonopy, phonon density of states from given force constants (14 atoms): 2 s on 4 vCPUs (AMD EPYC).", "phonopy, phonon dispersion from given force constants (14 atoms): 2 s on 4 vCPUs (AMD EPYC).", "Together these used 8.2 vCPU-hours."]}}